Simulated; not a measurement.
{"material": "P-6m2 WN(0001) on P3₂21 SiO₂(01-11)", "family": "metals on semiconductors and insulators", "design": {"substrate": "SiO2", "film": "WN", "fit": 1}, "method": "One abrupt interface between two stoichiometric slabs in vacuum, at 0 K, with the film strained to the substrate. Indices are on the axes of each space group's standard setting. Each crystal was relaxed beforehand in r²SCAN+rVV10 in VASP. The learned potential PET-MAD ranked its faces and endings, and with D3 chose the arrangement, and but for magnetic metals and some other magnets set the film's thinning and inner displacements and each slab's far face, which DFT holds as they are. r²SCAN+rVV10 in our DFT code (PAW, 480 eV, dipole correction) relaxed up to 6 Å on each side of the interface, and the same atoms of each slab alone, for up to three pairs of endings. The values are those of the pair with the highest work of separation less the cost of its two cuts, which is the potential's less what the bare slabs gain in DFT. Band edges are those of the unstrained bulk crystals in HSE06, plus any spin–orbit shift from r²SCAN in VASP, lined up by the atoms' potentials in each slab's middle, and followed to the interface along any field there.", "check_against_measurements": {"summary": "The barriers were compared with published measurements on 249 pairs, whatever face was measured and with a pair's two barriers related by its measured gap, and were 0.45 eV off for electrons and 0.53 for holes (root mean square), with the largest misses on wide gaps. Their differences between two substrates under one metal beat predicting none, though for electrons only narrowly without the gaps of over 5 eV, but those between two metals on one substrate didn't: they were 0.44 eV off against 0.38, though 70% of those measured at 0.2 eV or more had the right sign. The works were compared with those of 62 pairs, mostly from liquid drops on ceramics or glass and then raised by 28% (the median by which the solid metals' calculated surface energies exceed their liquids' measured surface tensions), and were 0.76 J/m² too high on average, most of all on nitrides, SiC and diamond, and their differences were worse than predicting none (1.04 against 0.54 J/m²). The dipole is unchecked. Where two metals' barriers were calculated to differ by 0.65 eV or more, the measured difference was typically a third of that, so a ranking of metals is the calculation's, and may not hold in real contacts. The 25 electron barriers that were calculated at 0.6 eV or less, with 1.5 eV or more for holes, were 0.5 eV too low on average. About a fifth of the library was added after this comparison: most of its magnets, ordered alloys and semimetals, every crystal of over 24 atoms, and those with Pr, Nd or a noble gas. Eleven electron barriers with those metals, seven of them Cr's, were then 0.77 eV off, or 0.43 without Cr on BN, which was 2.2 eV too low. Three more were stopped unfinished.", "properties": {"electron barrier": {"bar": "missed, with an error in a change of substrate of 0.63 eV, against a bar of 0.40 and 1.31 for predicting no change", "least_change_taken_as_resolved": "0.65 eV"}, "hole barrier": {"bar": "missed, with an error in a change of substrate of 0.80 eV, against a bar of 0.40 and 1.71 for predicting no change", "least_change_taken_as_resolved": "0.8 eV"}}, "failed": {"a barrier's change between two metals on one substrate": "an error of 0.44 eV, against a bar of 0.40 and 0.38 for predicting no change", "work of separation": "an error in a change of 1.04 J/m², against a bar of 0.45 and 0.54 for predicting no change"}}, "known_limit": "Against measurements of liquid metals on crystals with a gap, this method's works of separation did worse than predicting no change. They are those of ideal, clean faces, and can be many times the measured ones, above all on diamond, SiC and nitrides.", "warnings": ["Nothing tests how far the two crystals would react in time, or whether this interface could be grown. Other faces, endings or oxygen contents can give very different values."], "caution": "Some of these results are doubtful; see the notes after them.", "substrate": {"formula": "SiO2", "space_group": "P3_221", "lattice_lengths_A": [4.874, 4.874, 5.383], "face": "(01-11)", "cells_in_the_ending": 1, "outer_planes_before_relaxing": "O, SiO at 0.9 Å, SiO₂ at 1.3 Å, SiO at 1.7 Å", "on_the_relaxed_bare_face": "each element's outermost atom lies at a depth of 0.0 Å for O and 0.9 Å for Si", "hse06_gap_eV": 7.86, "r2scan_rvv10_gap_without_spin_orbit_coupling_eV": 6.59, "spin_orbit_coupling_included": false, "bare_ionisation_energy_eV": 9.22, "bare_electron_affinity_eV": 1.36}, "film": {"formula": "WN", "space_group": "P-6m2", "lattice_lengths_A": [2.845, 2.845, 2.888], "face": "(0001)", "cells_in_the_ending": 1, "outer_planes_before_relaxing": "W, N at 1.4 Å, W at 2.9 Å", "on_the_relaxed_bare_face": "each element's outermost atom lies at a depth of 0.0 Å for W and 1.5 Å for N", "note": "The lattice lengths are the unstrained crystal's, and the bare levels the strained film's.", "bare_work_function_eV": 5.4}, "fit": "5 cells of WN(0001) on 1 of SiO₂(01-11), with [10-10] along [2-1-10], in 33.3 Å² and 94 atoms; the film is strained by −1.1% and −3.8% in the plane and +1.9% along its normal", "values": {"electron_barrier_eV": 3.29, "hole_barrier_eV": 4.57, "work_of_separation_J_per_m2": 2.01, "shortest_distance_across_A": 1.96, "interface_dipole_eV": 0.74}, "standard_errors": {"electron_barrier_eV": 0.12, "hole_barrier_eV": 0.12, "interface_dipole_eV": 0.12}, "definitions": {"electron_barrier_eV": "The substrate's conduction edge less the Fermi level.", "hole_barrier_eV": "The Fermi level less the substrate's valence edge.", "work_of_separation_J_per_m2": "The energy to part the interface into two relaxed slabs, with the film still strained.", "shortest_distance_across_A": "The shortest distance between an atom of the substrate and one of the film.", "interface_dipole_eV": "How far joining raises the film's levels against the substrate's, from where a common vacuum level puts them.", "standard_errors": "Rough allowances for tied endings, a field in a slab, charge in r²SCAN's bands or a semimetal's gap on the k-mesh. They aren't statistical, and leave out the method's own error."}, "search": ["the learned potential PET-MAD, with D3's dispersion, relaxed 32 placings of 2 pairs of endings, and has a work of separation of 1.94 J/m² for this one", "SiO₂ ends, before relaxing and in one cell of its face, in O, SiO at 0.9 Å, SiO₂ at 1.3 Å, SiO at 1.7 Å", "WN ends, before relaxing and in one cell of its face, in W, N at 1.4 Å, W at 2.9 Å"], "other_endings": ["in the same DFT with WN ending in N, W at 1.4 Å, N at 2.9 Å, which ranks 0.91 J/m² behind: electron barrier 4.27 eV, hole barrier 3.60 eV, dipole +1.66 eV and work of separation 1.09 J/m², with a bare work function of 7.29 eV for WN and N–O nearest across (its joined cell's furthest atom, of O, moved 0.41 Å; less sure, for a field in a slab, states deep in a bare slab's gap and a rearranged bare slab)"], "bonding": "shortest distance across 1.96 Å (W–O, the film's atom first); contacts within 1.17 times their covalent radii and 0.7 Å of both atoms' shortest: W–O 9.0 per nm² at 1.96–2.45 Å, W–Si 9.0 per nm² at 2.41–2.98 Å", "structure": {"cell_A": [[4.874, 0.0, 0.0], [2.437, 6.84, 0.0], [0.0, 0.0, 44.8]], "symbols": "O Si O O Si O O Si O O Si O O Si O O Si O O Si O O Si O O Si O O Si O O Si O O Si O O Si O O Si O O Si O O Si O O Si O O Si O N W N W N W N W N W N W N W N W N W N W N W N W N W N W N W N W N W N W N W N W", "substrate_atoms": 54, "positions_from_the_learned_potential_A": [[3.54, 5.48, 7.17], [3.81, 0.56, 9.14], [1.81, 3.47, 7.97], [4.76, 1.62, 8.43], [2.73, 4.82, 8.28], [2.3, 0.99, 8.98], [6.52, 5.86, 9.07], [1.31, 2.27, 8.85], [3.58, 4.31, 9.64], [1.1, 2.71, 10.41], [3.59, 4.7, 11.17], [4.15, 0.84, 11.08], [4.59, 5.97, 11.45], [5.05, 2.24, 11.6], [2.18, 5.14, 11.81], [4.02, 3.39, 12.03], [6.03, 6.33, 12.02], [1.11, 1.92, 12.86], [5.98, 6.65, 13.6], [1.13, 2.18, 14.46], [4.11, 5.11, 14.6], [2.09, 3.44, 14.78], [5.05, 6.4, 14.89], [4.53, 2.52, 15.01], [1.67, 0.85, 15.18], [3.57, 3.78, 15.33], [5.98, 6.16, 16.18], [3.54, 4.04, 16.92], [6.01, 6.42, 17.78], [1.67, 2.51, 17.93], [4.53, 0.84, 18.1], [2.61, 3.8, 18.21], [4.53, 6.76, 18.33], [6.55, 5.08, 18.5], [1.13, 1.18, 18.65], [3.54, 3.55, 19.5], [1.11, 1.44, 20.24], [3.77, 4.03, 21.02], [4.2, 0.2, 21.71], [4.83, 5.26, 20.97], [5.24, 1.43, 21.66], [2.39, 4.48, 21.75], [4.42, 2.81, 21.86], [6.07, 5.56, 21.94], [1.48, 1.26, 22.85], [5.4, 5.45, 23.41], [1.33, 1.51, 24.45], [4.26, 4.38, 25.5], [2.22, 2.75, 25.05], [5.18, 5.64, 24.97], [4.64, 1.86, 24.59], [1.86, 0.18, 25.32], [3.78, 2.75, 25.66], [6.61, 5.72, 25.66], [0.94, 1.66, 37.63], [4.21, 1.66, 36.47], [0.97, 1.66, 34.95], [4.23, 1.66, 33.55], [0.97, 1.66, 32.09], [4.23, 1.65, 30.64], [1.01, 1.65, 29.23], [4.25, 1.69, 27.82], [3.37, 3.03, 37.63], [1.77, 3.03, 36.47], [3.4, 3.03, 34.95], [1.79, 3.03, 33.55], [3.41, 3.03, 32.09], [1.8, 3.04, 30.63], [3.41, 3.06, 29.23], [1.82, 3.01, 27.78], [3.37, 5.77, 37.63], [6.65, 5.77, 36.47], [3.4, 5.77, 34.95], [6.67, 5.77, 33.55], [3.41, 5.76, 32.09], [6.67, 5.76, 30.6], [3.39, 5.78, 29.15], [6.65, 5.79, 27.6], [5.81, 4.4, 37.63], [4.21, 4.4, 36.47], [5.84, 4.4, 34.95], [4.23, 4.4, 33.55], [5.85, 4.4, 32.09], [4.24, 4.41, 30.63], [5.84, 4.41, 29.17], [4.22, 4.4, 27.72], [3.37, 0.29, 37.63], [1.77, 0.29, 36.47], [3.4, 0.29, 34.95], [1.79, 0.29, 33.55], [3.41, 0.29, 32.09], [1.8, 0.28, 30.62], [3.39, 0.25, 29.19], [1.78, 0.32, 27.7]], "relaxed_positions_A": [[3.54, 5.48, 7.17], [3.81, 0.56, 9.14], [1.81, 3.47, 7.97], [4.76, 1.62, 8.43], [2.73, 4.82, 8.28], [2.3, 0.99, 8.98], [6.52, 5.86, 9.07], [1.31, 2.27, 8.85], [3.58, 4.31, 9.64], [1.1, 2.71, 10.41], [3.59, 4.7, 11.17], [4.15, 0.84, 11.08], [4.59, 5.97, 11.45], [5.05, 2.24, 11.6], [2.18, 5.14, 11.81], [4.02, 3.39, 12.03], [6.03, 6.33, 12.02], [1.11, 1.92, 12.86], [5.98, 6.65, 13.6], [1.13, 2.18, 14.46], [4.11, 5.11, 14.6], [2.09, 3.44, 14.78], [5.05, 6.4, 14.89], [4.53, 2.52, 15.01], [1.67, 0.85, 15.18], [3.57, 3.78, 15.33], [5.98, 6.16, 16.18], [3.54, 4.04, 16.92], [6.01, 6.42, 17.78], [1.67, 2.51, 17.93], [4.53, 0.84, 18.1], [2.61, 3.8, 18.21], [4.53, 6.76, 18.33], [6.55, 5.08, 18.5], [1.13, 1.18, 18.65], [3.54, 3.55, 19.5], [1.11, 1.44, 20.24], [3.77, 4.02, 21.04], [4.22, 0.17, 21.72], [4.83, 5.25, 20.98], [5.25, 1.41, 21.68], [2.39, 4.45, 21.75], [4.42, 2.78, 21.85], [6.07, 5.54, 21.98], [1.54, 1.24, 22.82], [5.41, 5.4, 23.44], [1.37, 1.5, 24.42], [4.26, 4.34, 25.56], [2.26, 2.73, 25.02], [5.16, 5.61, 25.01], [4.68, 1.89, 24.48], [1.82, 0.15, 25.29], [3.83, 2.67, 25.66], [6.59, 5.72, 25.71], [0.91, 1.7, 37.71], [4.18, 1.7, 36.55], [0.93, 1.7, 35.03], [4.2, 1.7, 33.63], [0.94, 1.69, 32.17], [4.2, 1.67, 30.72], [0.98, 1.68, 29.29], [4.22, 1.72, 27.84], [3.34, 3.07, 37.71], [1.74, 3.07, 36.55], [3.37, 3.07, 35.03], [1.76, 3.07, 33.63], [3.38, 3.06, 32.16], [1.76, 3.07, 30.7], [3.38, 3.08, 29.29], [1.8, 3.04, 27.82], [3.34, 5.8, 37.71], [6.61, 5.8, 36.55], [3.37, 5.8, 35.03], [6.64, 5.8, 33.63], [3.38, 5.79, 32.17], [6.65, 5.79, 30.68], [3.38, 5.81, 29.19], [6.62, 5.8, 27.67], [5.78, 4.43, 37.71], [4.18, 4.43, 36.55], [5.81, 4.43, 35.03], [4.2, 4.43, 33.63], [5.81, 4.43, 32.18], [4.21, 4.44, 30.69], [5.83, 4.44, 29.23], [4.21, 4.43, 27.78], [3.34, 0.33, 37.71], [1.74, 0.33, 36.55], [3.37, 0.33, 35.03], [1.76, 0.33, 33.63], [3.38, 0.31, 32.17], [1.77, 0.3, 30.68], [3.38, 0.28, 29.25], [1.76, 0.33, 27.73]], "largest_force_eV_per_A": 0.072}, "notes_on_the_results": {"warnings": ["The slab of SiO₂ carries a field, by which its levels are put 0.82 eV higher at the interface than in its middle. The values are less sure for that.", "Alone, the slab of SiO₂ has states deep in its gap, as a face that isn't fully reconstructed does. Its bare levels, the dipole and the work may therefore be far from a real surface's, and so may the line-up where the crystals hardly bond.", "Alone, the slab of SiO₂ has rearranged, moving an atom of O by 1.9 Å, much as in the joined cell. Its bare levels are that slab's, and the work is measured against it."]}, "run_times": ["structure search with the learned potential PET-MAD and D3 (94 atoms): 321 s on 16 vCPUs (AMD EPYC).", "r²SCAN+rVV10 potentials and edges of a bulk crystal in our DFT code (9 atoms): 8 s on 16 vCPUs (AMD EPYC).", "HSE06 band edges of a bulk crystal in our DFT code (9 atoms): 16 s on 16 vCPUs (AMD EPYC).", "r²SCAN+rVV10 relaxation of a slab in our DFT code, 5 runs (40 to 94 atoms): 35 to 238 s each on 16 vCPUs (AMD EPYC).", "r²SCAN+rVV10 single point of a slab in our DFT code, 5 runs (40 to 94 atoms): 21 to 310 s each on 16 vCPUs (AMD EPYC)."]}